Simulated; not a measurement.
{"series": "Slip in Co2Si-type Ni2Si", "what_changes": "the fault or slip", "about": "These values are gathered from the members' own records, and the series may have further members that aren't given here. A pair of members is compared in the methods that have both. The methods disagree on it if two put it in opposite orders, each by more than any stated margin, and it's otherwise too close to tell if one is within that margin. Signs are counted likewise. A percentage is null where the mean size is within the margin. Agreement between methods doesn't show that they're right.", "quantities": [{"quantity": "the highest energy on the straight path, in mJ/m²", "methods_and_checks": ["r²SCAN relaxed a member in the DFT code, with plane waves and PAW, and any other functional is a single point on that structure, scaled to its own volume but for HSE06 and TASK. The energy of slip hasn't been checked against measurements."], "members": [{"member": "slip by [0 1 0] on (0 0 1)", "r2SCAN": 1678.0, "PBEsol": 1814.0, "RPBE": 1444.0, "LDA": 1850.0}, {"member": "slip by [0 1 0] on (1 0 1)", "r2SCAN": 1842.0, "PBEsol": 1950.0, "RPBE": 1593.0, "LDA": 1999.0}, {"member": "slip by [1 0 0] on (0 0 1)", "r2SCAN": 1562.0, "PBEsol": 1520.0, "RPBE": 1334.0, "LDA": 1592.0}], "agreement": {"margin": 5.0, "all methods": {"on_each_member's_sign": {"agree": 3, "disagree": 0}, "on_each_pair's_order": {"agree": 3, "disagree": 0}}, "PBEsol against r2SCAN": {"on_each_member's_sign": {"agree": 3, "disagree": 0}, "on_each_pair's_order": {"agree": 3, "disagree": 0}, "mean_difference": 67.3, "mean_absolute_difference_as_percent_of_the_mean_size": 5.6, "mean_absolute_difference_in_changes_between_members_as_percent_of_their_mean_size": 63.6}, "RPBE against r2SCAN": {"on_each_member's_sign": {"agree": 3, "disagree": 0}, "on_each_pair's_order": {"agree": 3, "disagree": 0}, "mean_difference": -237.0, "mean_absolute_difference_as_percent_of_the_mean_size": 14.0, "mean_absolute_difference_in_changes_between_members_as_percent_of_their_mean_size": 7.5}, "LDA against r2SCAN": {"on_each_member's_sign": {"agree": 3, "disagree": 0}, "on_each_pair's_order": {"agree": 3, "disagree": 0}, "mean_difference": 120.0, "mean_absolute_difference_as_percent_of_the_mean_size": 7.1, "mean_absolute_difference_in_changes_between_members_as_percent_of_their_mean_size": 50.7}}}, {"quantity": "the highest energy on the path that relaxes sideways, in mJ/m²", "methods_and_checks": ["r²SCAN relaxed a member in the DFT code, with plane waves and PAW, and any other functional is a single point on that structure, scaled to its own volume but for HSE06 and TASK. The energy of slip hasn't been checked against measurements."], "members": [{"member": "slip by [0 1 0] on (0 0 1)", "r2SCAN": 1642.0, "PBEsol": 1775.0, "RPBE": 1411.0, "LDA": 1810.0}, {"member": "slip by [0 1 0] on (1 0 1)", "r2SCAN": 717.0, "PBEsol": 768.0, "RPBE": 618.0, "LDA": 795.0}], "agreement": {"margin": 5.0, "all methods": {"on_each_member's_sign": {"agree": 2, "disagree": 0}, "on_each_pair's_order": {"agree": 1, "disagree": 0}}, "PBEsol against r2SCAN": {"on_each_member's_sign": {"agree": 2, "disagree": 0}, "on_each_pair's_order": {"agree": 1, "disagree": 0}, "mean_difference": 92.0, "mean_absolute_difference_as_percent_of_the_mean_size": 7.8, "mean_absolute_difference_in_changes_between_members_as_percent_of_their_mean_size": 8.9}, "RPBE against r2SCAN": {"on_each_member's_sign": {"agree": 2, "disagree": 0}, "on_each_pair's_order": {"agree": 1, "disagree": 0}, "mean_difference": -165.0, "mean_absolute_difference_as_percent_of_the_mean_size": 14.0, "mean_absolute_difference_in_changes_between_members_as_percent_of_their_mean_size": 14.3}, "LDA against r2SCAN": {"on_each_member's_sign": {"agree": 2, "disagree": 0}, "on_each_pair's_order": {"agree": 1, "disagree": 0}, "mean_difference": 123.0, "mean_absolute_difference_as_percent_of_the_mean_size": 10.4, "mean_absolute_difference_in_changes_between_members_as_percent_of_their_mean_size": 9.7}}}]}